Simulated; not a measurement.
{"material": "Fm-3m PbTe(100) on P4₂/mmc PtS(101)", "family": "junctions of semiconductors and insulators", "design": {"substrate": "PtS", "film": "PbTe", "fit": 1}, "method": "One abrupt interface between two stoichiometric slabs in vacuum, at 0 K, with the film strained to the substrate. Indices are on the axes of each space group's standard setting. Each crystal was relaxed beforehand in r²SCAN+rVV10 in VASP. The learned potential PET-MAD ranked its faces and endings, and with D3 chose the arrangement, and but for magnetic metals and some other magnets set the film's thinning and inner displacements and each slab's far face, which DFT holds as they are. r²SCAN+rVV10 in our DFT code (PAW, 480 eV, dipole correction) relaxed up to 6 Å on each side of the interface, and the same atoms of each slab alone, for up to three pairs of endings. The values are those of the pair with the highest work of separation less the cost of its two cuts, which is the potential's less what the bare slabs gain in DFT. Band edges are those of the unstrained bulk crystals in HSE06, plus any spin–orbit shift, lined up by the atoms' potentials in each slab's middle, and followed to the interface along any field there. The spin–orbit shifts of PbTe are HSE06's own, on that build. They're how far the whole zone's edges move, against the mean potential, when the coupling is turned on. The spin–orbit shifts of PtS are from r²SCAN in VASP.", "check_against_measurements": {"summary": "The valence offsets were compared with published measurements on 103 pairs, whatever face was measured, and the conduction offsets on 40, many of them derived from measured gaps. They were 0.91 and 0.93 eV off (root mean square). Half of the valence offsets were within 0.38 eV, but 19 missed by over 1 eV, and the worst by 3.9 eV. Sorted afterwards, those with a face that is said to be made neutral by a partly filled plane, or with a warning of a field, did no better than predicting no change, and those with a gap of over 6 eV were about 1.2 eV off. The work and the dipole are unchecked. About a fifth of the library was added after this comparison: most of its magnets, ordered alloys and semimetals, every crystal of over 24 atoms, and those with Pr, Nd or a noble gas.", "properties": {"valence offset": {"bar": "missed, with a mean error in a change of 0.92 eV, against a bar of 0.35 and 1.76 for predicting no change", "least_change_taken_as_resolved": "0.95 eV"}, "conduction offset": {"bar": "missed, with a mean error in a change of 0.70 eV, against a bar of 0.35 and 1.42 for predicting no change", "least_change_taken_as_resolved": "0.95 eV"}}}, "known_limit": "Our DFT code often warns that a k-mesh, which is shifted off Γ, lacks the crystal's symmetry. For 107 bulk crystals with that warning, the HSE06 gaps were within 0.1 eV of VASP's. Its effect on the slabs is untested.", "warnings": ["Nothing tests how far the two crystals would react in time, or whether this interface could be grown. Other faces, endings or oxygen contents can give very different values."], "caution": "Some of these results are doubtful; see the notes after them.", "substrate": {"formula": "PtS", "space_group": "P4_2/mmc", "lattice_lengths_A": [3.476, 3.476, 6.121], "face": "(101)", "cells_in_the_ending": 1, "outer_planes_before_relaxing": "S, Pt₂ at 0.8 Å, S at 1.5 Å", "on_the_relaxed_bare_face": "each element's outermost atom lies at a depth of 0.0 Å for S and 0.8 Å for Pt", "hse06_gap_eV": 1.54, "r2scan_rvv10_gap_without_spin_orbit_coupling_eV": 0.8, "spin_orbit_coupling_included": true, "bare_ionisation_energy_eV": 6.04, "bare_electron_affinity_eV": 4.5}, "film": {"formula": "PbTe", "space_group": "Fm-3m", "lattice_lengths_A": [6.508, 6.508, 6.508], "face": "(100)", "cells_in_the_ending": 1, "outer_planes_before_relaxing": "PbTe, PbTe at 3.3 Å", "on_the_relaxed_bare_face": "each element's outermost atom lies at a depth of 0.0 Å for Te and 0.3 Å for Pb", "note": "The lattice lengths are the unstrained crystal's, and the bare levels the strained film's.", "hse06_gap_eV": 0.2, "r2scan_rvv10_gap_without_spin_orbit_coupling_eV": 1.03, "spin_orbit_coupling_included": true, "bare_ionisation_energy_eV": 4.58, "bare_electron_affinity_eV": 4.38}, "fit": "5 cells of PbTe(100) on 4 of PtS(101), with [031] along [1-2-1], in 97.9 Å² and 198 atoms; the film is strained by −3.2% and −4.4% in the plane and +0.1% along its normal", "values": {"valence_offset_eV": 0.5, "conduction_offset_eV": -0.84, "work_of_separation_J_per_m2": 0.83, "shortest_distance_across_A": 2.68, "interface_dipole_eV": -0.95, "alignment": "straddling (type I), with the lower conduction edge in PbTe and the higher valence edge in PbTe"}, "standard_errors": {}, "definitions": {"valence_offset_eV": "The film's valence edge less the substrate's.", "conduction_offset_eV": "The film's conduction edge less the substrate's.", "work_of_separation_J_per_m2": "The energy to part the interface into two relaxed slabs, with the film still strained.", "shortest_distance_across_A": "The shortest distance between an atom of the substrate and one of the film.", "interface_dipole_eV": "How far joining raises the film's levels against the substrate's, from where a common vacuum level puts them."}, "search": ["the learned potential PET-MAD, with D3's dispersion, relaxed 32 placings, and has a work of separation of 1.13 J/m² for this one", "PtS ends, before relaxing and in one cell of its face, in S, Pt₂ at 0.8 Å, S at 1.5 Å", "PbTe ends, before relaxing and in one cell of its face, in PbTe, PbTe at 3.3 Å"], "other_endings": [], "bonding": "shortest distance across 2.68 Å (Te–Pt, the film's atom first); contacts within 1.17 times their covalent radii and 0.7 Å of both atoms' shortest: Te–Pt 3.1 per nm² at 2.68–2.76 Å, Pb–S 2.0 per nm² at 2.79–2.86 Å, Pb–Pt 4.1 per nm² at 2.85–3.05 Å", "structure": {"cell_A": [[6.953, 7.04, 0.0], [-6.953, 7.04, 0.0], [0.0, 0.0, 60.48]], "symbols": "S Pt Pt S S Pt Pt S S Pt Pt S S Pt Pt S S Pt Pt S S Pt Pt S S Pt Pt S S Pt Pt S S Pt Pt S S Pt Pt S S Pt Pt S S Pt Pt S S Pt Pt S S Pt Pt S S Pt Pt S S Pt Pt S S Pt Pt S S Pt Pt S S Pt Pt S S Pt Pt S S Pt Pt S S Pt Pt S S Pt Pt S S Pt Pt S S Pt Pt S S Pt Pt S S Pt Pt S S Pt Pt S S Pt Pt S S Pt Pt S S Pt Pt S S Pt Pt S Pb Te Pb Te Pb Te Pb Te Pb Te Pb Te Pb Te Pb Te Pb Te Pb Te Pb Te Pb Te Pb Te Pb Te Pb Te Pb Te Pb Te Pb Te Pb Te Pb Te Pb Te Pb Te Pb Te Pb Te Pb Te Pb Te Pb Te Pb Te Pb Te Pb Te Pb Te Pb Te Pb Te Pb Te Pb Te", "substrate_atoms": 128, "positions_from_the_learned_potential_A": [[-3.48, 10.49, 7.66], [-1.74, 9.18, 8.45], [3.48, 5.55, 8.47], [-3.48, 7.8, 9.12], [3.48, 5.12, 10.67], [-1.74, 10.82, 11.39], [-3.48, 7.31, 11.39], [-3.47, 9.49, 12.15], [3.48, 6.83, 13.65], [5.21, 5.5, 14.41], [-3.48, 9.01, 14.41], [3.48, 4.16, 15.17], [-3.48, 8.54, 16.68], [-1.74, 7.21, 17.43], [3.48, 3.69, 17.43], [3.48, 5.88, 18.19], [-3.48, 10.26, 19.7], [-1.74, 8.93, 20.46], [3.48, 5.41, 20.46], [-3.48, 7.6, 21.21], [3.48, 4.94, 22.72], [-1.74, 10.65, 23.48], [-3.48, 7.13, 23.48], [-3.48, 9.31, 24.24], [3.47, 6.65, 25.74], [5.2, 5.33, 26.53], [-3.5, 8.85, 26.49], [3.47, 3.99, 27.26], [-3.52, 8.34, 28.74], [-1.75, 6.96, 29.34], [-3.51, 10.46, 29.62], [3.44, 5.63, 30.22], [-0.0, 3.45, 7.66], [1.74, 2.14, 8.45], [0.0, 5.55, 8.47], [0.0, 0.76, 9.12], [0.0, 5.12, 10.67], [1.74, 3.78, 11.39], [0.0, 0.27, 11.39], [0.0, 2.45, 12.15], [-0.0, 6.83, 13.65], [1.74, 5.5, 14.41], [-0.0, 1.98, 14.41], [0.0, 4.16, 15.17], [-0.0, 1.5, 16.68], [-5.21, 7.21, 17.43], [-0.0, 3.69, 17.43], [0.0, 5.88, 18.19], [0.0, 3.22, 19.7], [1.74, 1.89, 20.46], [0.0, 5.41, 20.46], [0.0, 0.56, 21.21], [-0.0, 4.94, 22.72], [1.74, 3.61, 23.48], [0.0, 0.09, 23.48], [-0.0, 2.28, 24.24], [0.01, 6.65, 25.74], [1.73, 5.33, 26.54], [0.0, 1.79, 26.49], [0.0, 3.97, 27.3], [-0.04, 1.24, 28.72], [-5.23, 6.98, 29.45], [-0.19, 3.39, 29.55], [-0.07, 5.6, 30.19], [-0.0, 10.49, 7.66], [1.74, 9.18, 8.45], [0.0, 12.59, 8.47], [0.0, 7.8, 9.12], [0.0, 12.16, 10.67], [1.74, 10.82, 11.39], [0.0, 7.31, 11.39], [0.0, 9.49, 12.15], [-0.0, 13.87, 13.65], [-5.21, 5.5, 14.41], [0.0, 9.01, 14.41], [-0.0, 11.2, 15.17], [-0.0, 8.54, 16.68], [1.74, 7.21, 17.43], [-0.0, 10.73, 17.43], [-0.0, 12.92, 18.19], [-0.0, 10.26, 19.7], [1.74, 8.93, 20.46], [-0.0, 12.45, 20.46], [-0.0, 7.6, 21.21], [-0.0, 11.98, 22.72], [1.74, 10.65, 23.48], [0.0, 7.13, 23.48], [-0.0, 9.31, 24.24], [0.01, 13.68, 25.74], [-5.21, 5.3, 26.52], [-0.0, 8.84, 26.48], [-0.03, 11.02, 27.26], [0.05, 8.3, 28.7], [1.71, 6.87, 29.34], [0.27, 10.49, 29.53], [-0.0, 12.68, 30.18], [3.48, 10.49, 7.66], [-1.74, 2.14, 8.45], [-3.47, 5.55, 8.47], [3.48, 7.8, 9.12], [-3.47, 5.12, 10.67], [-1.74, 3.78, 11.39], [3.48, 7.31, 11.39], [3.48, 9.49, 12.15], [-3.48, 6.83, 13.65], [-1.74, 5.5, 14.41], [3.48, 9.01, 14.41], [-3.48, 4.16, 15.17], [3.48, 8.54, 16.68], [5.21, 7.21, 17.43], [-3.48, 3.69, 17.43], [-3.48, 5.88, 18.19], [3.48, 10.26, 19.7], [-1.74, 1.89, 20.46], [-3.48, 5.41, 20.46], [3.48, 7.6, 21.21], [-3.48, 4.94, 22.72], [-1.74, 3.61, 23.48], [3.48, 7.13, 23.48], [3.48, 9.31, 24.24], [-3.48, 6.64, 25.75], [-1.72, 5.34, 26.54], [3.48, 8.83, 26.49], [-3.44, 3.97, 27.27], [3.42, 8.3, 28.74], [5.18, 6.91, 29.38], [3.3, 10.53, 29.53], [-3.46, 5.66, 30.23], [2.11, 3.42, 52.57], [-3.45, 7.63, 52.82], [-3.45, 7.64, 49.64], [2.11, 3.41, 49.47], [2.11, 3.41, 46.23], [-3.45, 7.64, 46.23], [-3.45, 7.64, 42.97], [2.11, 3.41, 42.97], [2.11, 3.41, 39.72], [-3.45, 7.64, 39.72], [-3.46, 7.65, 36.38], [2.0, 3.35, 36.59], [2.0, 3.38, 32.1], [-3.73, 7.81, 33.36], [-0.67, 9.05, 52.57], [0.72, 6.22, 52.82], [0.72, 6.23, 49.64], [-0.67, 9.04, 49.47], [-0.67, 9.04, 46.23], [0.72, 6.23, 46.23], [0.72, 6.23, 42.97], [-0.67, 9.04, 42.97], [-0.67, 9.04, 39.72], [0.72, 6.23, 39.72], [0.8, 6.28, 36.31], [-0.66, 9.04, 36.6], [-1.64, 9.2, 31.36], [0.59, 6.26, 33.34], [0.72, 13.27, 52.57], [2.11, 10.45, 52.82], [2.11, 10.45, 49.64], [0.72, 13.27, 49.47], [0.72, 13.27, 46.23], [2.11, 10.45, 46.23], [2.11, 10.45, 42.97], [0.72, 13.27, 42.97], [0.72, 13.27, 39.72], [2.11, 10.45, 39.72], [2.1, 10.48, 36.58], [0.65, 13.31, 36.5], [0.7, 12.87, 32.85], [1.81, 10.07, 31.72], [-2.06, 4.82, 52.57], [-0.67, 2.0, 52.82], [-0.67, 2.0, 49.64], [-2.06, 4.82, 49.47], [-2.06, 4.82, 46.23], [-0.67, 2.0, 46.23], [-0.67, 2.0, 42.97], [-2.06, 4.82, 42.97], [-2.06, 4.82, 39.72], [-0.67, 2.0, 39.72], [-0.6, 2.04, 35.45], [-1.99, 4.73, 36.35], [-2.2, 5.06, 32.94], [-0.89, 2.25, 31.93], [3.5, 7.64, 52.57], [-2.06, 11.86, 52.82], [-2.06, 11.86, 49.64], [3.5, 7.63, 49.47], [3.5, 7.64, 46.23], [-2.06, 11.86, 46.23], [-2.06, 11.86, 42.97], [3.5, 7.64, 42.97], [3.5, 7.64, 39.72], [-2.06, 11.86, 39.72], [-2.13, 11.81, 36.43], [3.62, 7.72, 36.43], [3.43, 7.15, 32.57], [-2.08, 11.62, 33.43]], "relaxed_positions_A": [[-3.48, 10.49, 7.66], [-1.74, 9.18, 8.45], [3.48, 5.55, 8.47], [-3.48, 7.8, 9.12], [3.48, 5.12, 10.67], [-1.74, 10.82, 11.39], [-3.48, 7.31, 11.39], [-3.47, 9.49, 12.15], [3.48, 6.83, 13.65], [5.21, 5.5, 14.41], [-3.48, 9.01, 14.41], [3.48, 4.16, 15.17], [-3.48, 8.54, 16.68], [-1.74, 7.21, 17.43], [3.48, 3.69, 17.43], [3.48, 5.88, 18.19], [-3.48, 10.26, 19.7], [-1.74, 8.93, 20.46], [3.48, 5.41, 20.46], [-3.48, 7.6, 21.21], [3.48, 4.94, 22.72], [-1.74, 10.65, 23.48], [-3.48, 7.13, 23.48], [-3.48, 9.31, 24.24], [3.45, 6.65, 25.74], [5.19, 5.33, 26.52], [-3.51, 8.86, 26.51], [3.46, 3.99, 27.29], [-3.57, 8.35, 28.75], [-1.79, 6.95, 29.35], [-3.63, 10.49, 29.68], [3.4, 5.65, 30.27], [-0.0, 3.45, 7.66], [1.74, 2.14, 8.45], [0.0, 5.55, 8.47], [0.0, 0.76, 9.12], [0.0, 5.12, 10.67], [1.74, 3.78, 11.39], [0.0, 0.27, 11.39], [0.0, 2.45, 12.15], [0.0, 6.83, 13.65], [1.74, 5.5, 14.41], [0.0, 1.98, 14.41], [0.0, 4.16, 15.17], [0.0, 1.5, 16.68], [-5.21, 7.21, 17.43], [0.0, 3.69, 17.43], [0.0, 5.88, 18.19], [0.0, 3.22, 19.7], [1.74, 1.89, 20.46], [0.0, 5.41, 20.46], [0.0, 0.56, 21.21], [0.0, 4.94, 22.72], [1.74, 3.61, 23.48], [0.0, 0.09, 23.48], [0.0, 2.28, 24.24], [-0.0, 6.65, 25.75], [1.72, 5.33, 26.54], [-0.02, 1.79, 26.5], [-0.01, 3.97, 27.31], [-0.08, 1.24, 28.72], [-5.27, 6.96, 29.41], [-0.19, 3.39, 29.56], [-0.12, 5.59, 30.2], [-0.0, 10.49, 7.66], [1.74, 9.18, 8.45], [0.0, 12.59, 8.47], [0.0, 7.8, 9.12], [0.0, 12.16, 10.67], [1.74, 10.82, 11.39], [0.0, 7.31, 11.39], [0.0, 9.49, 12.15], [0.0, 13.87, 13.65], [-5.21, 5.5, 14.41], [0.0, 9.01, 14.41], [0.0, 11.2, 15.17], [0.0, 8.54, 16.68], [1.74, 7.21, 17.43], [0.0, 10.73, 17.43], [0.0, 12.92, 18.19], [0.0, 10.26, 19.7], [1.74, 8.93, 20.46], [0.0, 12.45, 20.46], [0.0, 7.6, 21.21], [0.0, 11.98, 22.72], [1.74, 10.65, 23.48], [0.0, 7.13, 23.48], [0.0, 9.31, 24.24], [-0.01, 13.68, 25.75], [-5.22, 5.31, 26.54], [-0.01, 8.84, 26.49], [-0.04, 11.02, 27.28], [0.03, 8.3, 28.71], [1.67, 6.86, 29.34], [0.27, 10.51, 29.55], [-0.03, 12.68, 30.19], [3.48, 10.49, 7.66], [-1.74, 2.14, 8.45], [-3.47, 5.55, 8.47], [3.48, 7.8, 9.12], [-3.47, 5.12, 10.67], [-1.74, 3.78, 11.39], [3.48, 7.31, 11.39], [3.48, 9.49, 12.15], [-3.48, 6.83, 13.65], [-1.74, 5.5, 14.41], [3.48, 9.01, 14.41], [-3.48, 4.16, 15.17], [3.48, 8.54, 16.68], [5.21, 7.21, 17.43], [-3.48, 3.69, 17.43], [-3.48, 5.88, 18.19], [3.48, 10.26, 19.7], [-1.74, 1.89, 20.46], [-3.48, 5.41, 20.46], [3.48, 7.6, 21.21], [-3.48, 4.94, 22.72], [-1.74, 3.61, 23.48], [3.48, 7.13, 23.48], [3.48, 9.31, 24.24], [-3.49, 6.65, 25.76], [-1.74, 5.33, 26.54], [3.46, 8.84, 26.51], [-3.45, 3.98, 27.29], [3.38, 8.31, 28.76], [5.14, 6.9, 29.37], [3.27, 10.54, 29.55], [-3.51, 5.68, 30.24], [2.13, 3.4, 52.55], [-3.44, 7.62, 52.79], [-3.44, 7.62, 49.61], [2.13, 3.39, 49.44], [2.13, 3.4, 46.2], [-3.43, 7.62, 46.2], [-3.43, 7.62, 42.94], [2.13, 3.4, 42.94], [2.13, 3.4, 39.69], [-3.43, 7.62, 39.69], [-3.44, 7.65, 36.39], [2.03, 3.34, 36.52], [2.07, 3.43, 32.27], [-3.66, 7.78, 33.33], [-0.66, 9.03, 52.55], [0.74, 6.21, 52.79], [0.74, 6.21, 49.61], [-0.65, 9.03, 49.44], [-0.65, 9.03, 46.2], [0.74, 6.21, 46.2], [0.74, 6.21, 42.94], [-0.65, 9.03, 42.94], [-0.65, 9.03, 39.69], [0.74, 6.21, 39.69], [0.83, 6.26, 36.36], [-0.64, 9.02, 36.48], [-1.68, 9.25, 31.34], [0.68, 6.26, 33.35], [0.73, 13.26, 52.55], [2.13, 10.43, 52.79], [2.13, 10.44, 49.61], [0.74, 13.25, 49.44], [0.74, 13.25, 46.2], [2.13, 10.44, 46.2], [2.13, 10.44, 42.94], [0.74, 13.25, 42.94], [0.74, 13.25, 39.69], [2.13, 10.44, 39.69], [2.1, 10.45, 36.57], [0.68, 13.29, 36.42], [0.72, 12.99, 32.86], [1.83, 10.09, 31.76], [-2.05, 4.81, 52.55], [-0.65, 1.99, 52.79], [-0.66, 1.99, 49.61], [-2.04, 4.8, 49.44], [-2.04, 4.81, 46.2], [-0.65, 1.99, 46.2], [-0.65, 1.99, 42.94], [-2.04, 4.81, 42.94], [-2.04, 4.81, 39.69], [-0.65, 1.99, 39.69], [-0.57, 2.03, 35.42], [-1.98, 4.72, 36.24], [-2.11, 5.06, 32.98], [-0.75, 2.22, 32.0], [3.52, 7.62, 52.55], [-2.04, 11.84, 52.79], [-2.05, 11.84, 49.61], [3.52, 7.62, 49.44], [3.52, 7.62, 46.2], [-2.04, 11.84, 46.2], [-2.04, 11.84, 42.94], [3.52, 7.62, 42.94], [3.52, 7.62, 39.69], [-2.04, 11.84, 39.69], [-2.08, 11.81, 36.47], [3.65, 7.71, 36.33], [3.51, 7.21, 32.67], [-2.05, 11.65, 33.43]], "largest_force_eV_per_A": 0.05}, "notes_on_the_results": {"warnings": ["Spin–orbit coupling may close or invert PbTe's gap, so its edges may be out by a few tenths of an eV.", "The joined cell has next to no gap in r²SCAN, so the offsets depend on how the states there are filled.", "The joined cell has rearranged, moving an atom of Pb in PbTe by 2.1 Å, and another search could end elsewhere.", "The comparison with measurements had no search of the whole zone, and took every spin–orbit shift from r²SCAN, so it doesn't test how the edges of PbTe are found here."]}, "run_times": ["structure search with the learned potential PET-MAD and D3 (198 atoms): 301 s on 16 vCPUs (AMD EPYC).", "r²SCAN+rVV10 potentials and edges of a bulk crystal in our DFT code, 2 runs (2 to 4 atoms): 8 s each on 16 vCPUs (Intel Xeon).", "HSE06 band edges of a bulk crystal in our DFT code, 2 runs (2 to 4 atoms): 7 to 8 s each on 16 vCPUs (AMD EPYC, Intel Xeon).", "r²SCAN+rVV10 relaxation of a slab in our DFT code, 3 runs (70 to 198 atoms): 50 to 1,750 s each on 16 vCPUs (AMD EPYC, Intel Xeon).", "r²SCAN+rVV10 single point of a slab in our DFT code, 3 runs (70 to 198 atoms): 32 to 280 s each on 16 vCPUs (AMD EPYC).", "HSE06 band edges of PtS, at listed points and over the zone, in our DFT code (4 atoms): 7 s on 16 vCPUs (AMD EPYC).", "HSE06 band edges of PbTe, at listed points and over the zone, in our DFT code (2 atoms): 8 s on 16 vCPUs (AMD EPYC).", "HSE06 band edges of PbTe over the zone, without and with spin–orbit coupling, each started from r²SCAN, in our DFT code (2 atoms): 23 s on 16 vCPUs (Intel Xeon)."]}